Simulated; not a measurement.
{"material": "I-42m Cu₂CdSnTe₄(101) on Cmcm CaSO₄(100)", "family": "junctions of semiconductors and insulators", "design": {"substrate": "CaSO4", "film": "Cu2CdSnTe4", "fit": 1}, "method": "One abrupt interface between two stoichiometric slabs in vacuum, at 0 K, with the film strained to the substrate. Indices are on the axes of each space group's standard setting. Each crystal was relaxed beforehand in r²SCAN+rVV10 in VASP. The learned potential PET-MAD ranked its faces and endings, and with D3 chose the arrangement, and but for magnetic metals and some other magnets set the film's thinning and inner displacements and each slab's far face, which DFT holds as they are. r²SCAN+rVV10 in our DFT code (PAW, 480 eV, dipole correction) relaxed up to 6 Å on each side of the interface, and the same atoms of each slab alone, for up to three pairs of endings. The values are those of the pair with the highest work of separation less the cost of its two cuts, which is the potential's less what the bare slabs gain in DFT. Band edges are those of the unstrained bulk crystals in HSE06, plus any spin–orbit shift from r²SCAN in VASP, lined up by the atoms' potentials in each slab's middle, and followed to the interface along any field there.", "check_against_measurements": {"summary": "The valence offsets were compared with published measurements on 103 pairs, whatever face was measured, and the conduction offsets on 40, many of them derived from measured gaps. They were 0.91 and 0.93 eV off (root mean square). Half of the valence offsets were within 0.38 eV, but 19 missed by over 1 eV, and the worst by 3.9 eV. Sorted afterwards, those with a face that is said to be made neutral by a partly filled plane, or with a warning of a field, did no better than predicting no change, and those with a gap of over 6 eV were about 1.2 eV off. The work and the dipole are unchecked. About a fifth of the library was added after this comparison: most of its magnets, ordered alloys and semimetals, every crystal of over 24 atoms, and those with Pr, Nd or a noble gas.", "properties": {"valence offset": {"bar": "missed, with a mean error in a change of 0.92 eV, against a bar of 0.35 and 1.76 for predicting no change", "least_change_taken_as_resolved": "0.95 eV"}, "conduction offset": {"bar": "missed, with a mean error in a change of 0.70 eV, against a bar of 0.35 and 1.42 for predicting no change", "least_change_taken_as_resolved": "0.95 eV"}}}, "known_limit": "Our DFT code often warns that a k-mesh, which is shifted off Γ, lacks the crystal's symmetry. For 107 bulk crystals with that warning, the HSE06 gaps were within 0.1 eV of VASP's. Its effect on the slabs is untested.", "warnings": ["Spin–orbit coupling may close or invert Cu₂CdSnTe₄'s gap, which these edges don't allow for, so they may be out by a few tenths of an eV.", "Nothing tests how far the two crystals would react in time, or whether this interface could be grown. Other faces, endings or oxygen contents can give very different values."], "substrate": {"formula": "CaSO4", "space_group": "Cmcm", "lattice_lengths_A": [6.945, 6.18, 6.971], "face": "(100)", "cells_in_the_ending": 1, "outer_planes_before_relaxing": "O₂, Ca₂S₂O₄ at 1.2 Å, O₂ at 2.4 Å", "on_the_relaxed_bare_face": "each element's outermost atom lies at a depth of 0.0 Å for O, 1.1 Å for S and 1.2 Å for Ca", "hse06_gap_eV": 8.22, "r2scan_rvv10_gap_without_spin_orbit_coupling_eV": 6.95, "spin_orbit_coupling_included": false, "bare_ionisation_energy_eV": 8.83, "bare_electron_affinity_eV": 0.61}, "film": {"formula": "Cu2CdSnTe4", "space_group": "I-42m", "lattice_lengths_A": [6.214, 6.214, 12.35], "face": "(101)", "cells_in_the_ending": 1, "outer_planes_before_relaxing": "Te, Sn at 0.6 Å, Te at 1.2 Å, Cu at 2.0 Å", "on_the_relaxed_bare_face": "each element's outermost atom lies at a depth of 0.0 Å for Te, 1.0 Å for Sn, 1.8 Å for Cu and 3.2 Å for Cd", "note": "The lattice lengths are the unstrained crystal's, and the bare levels the strained film's.", "hse06_gap_eV": 0.51, "r2scan_rvv10_gap_without_spin_orbit_coupling_eV": 0.17, "spin_orbit_coupling_included": true, "bare_ionisation_energy_eV": 5.1, "bare_electron_affinity_eV": 4.59}, "fit": "2 cells of Cu₂CdSnTe₄(101) on 2 of CaSO₄(100), with [010] along [010], in 86.2 Å² and 208 atoms; the film is strained by +0.9% and −0.5% in the plane and +0.1% along its normal", "values": {"valence_offset_eV": 3.96, "conduction_offset_eV": -3.75, "work_of_separation_J_per_m2": 0.18, "shortest_distance_across_A": 2.83, "interface_dipole_eV": 0.23, "alignment": "straddling (type I), with the lower conduction edge in Cu₂CdSnTe₄ and the higher valence edge in Cu₂CdSnTe₄"}, "standard_errors": {"valence_offset_eV": 0.01, "conduction_offset_eV": 0.01, "interface_dipole_eV": 0.04, "shortest_distance_across_A": 0.31}, "definitions": {"valence_offset_eV": "The film's valence edge less the substrate's.", "conduction_offset_eV": "The film's conduction edge less the substrate's.", "work_of_separation_J_per_m2": "The energy to part the interface into two relaxed slabs, with the film still strained.", "shortest_distance_across_A": "The shortest distance between an atom of the substrate and one of the film.", "interface_dipole_eV": "How far joining raises the film's levels against the substrate's, from where a common vacuum level puts them.", "standard_errors": "Rough allowances for tied endings, a field in a slab, charge in r²SCAN's bands or a semimetal's gap on the k-mesh. They aren't statistical, and leave out the method's own error."}, "search": ["the learned potential PET-MAD, with D3's dispersion, relaxed 32 placings of 2 pairs of endings, and has a work of separation of 0.24 J/m² for this one", "CaSO₄ ends, before relaxing and in one cell of its face, in O₂, Ca₂S₂O₄ at 1.2 Å, O₂ at 2.4 Å", "Cu₂CdSnTe₄ ends, before relaxing and in one cell of its face, in Te, Sn at 0.6 Å, Te at 1.2 Å, Cu at 2.0 Å"], "other_endings": ["in the same DFT with Cu₂CdSnTe₄ ending in Cu, Te at 0.8 Å, Cd at 1.4 Å, Te at 2.0 Å, which ranks 0.01 J/m² behind: valence offset +3.97 eV, conduction offset −3.73 eV, dipole +0.32 eV and work of separation 0.18 J/m², with a bare ionisation energy of 5.17 eV for Cu₂CdSnTe₄ and Cu–O nearest across (its joined cell's furthest atom, of Cu, moved 1.24 Å; less sure, for a rearranged joined cell and a rearranged bare slab)", "another pair of endings ties with the first, in this ranking or in the potential's alone, so its values could have come first"], "bonding": "shortest distance across 2.83 Å (Sn–O, the film's atom first); contacts within 1.17 times their covalent radii and 0.7 Å of both atoms' shortest: none", "structure": {"cell_A": [[6.18, 0.0, 0.0], [0.0, 13.942, 0.0], [0.0, 0.0, 56.0]], "symbols": "O O Ca Ca S S O O O O O O O O Ca Ca S S O O O O O O O O Ca Ca S S O O O O O O O O Ca Ca S S O O O O O O O O Ca Ca S S O O O O O O O O Ca Ca S S O O O O O O O O Ca Ca S S O O O O O O O O Ca Ca S S O O O O O O O O Ca Ca S S O O O O O O O O Ca Ca S S O O O O O O O O Ca Ca S S O O O O O O O O Ca Ca S S O O O O O O Cu Te Cd Te Cu Te Sn Te Cu Te Cd Te Cu Te Sn Te Cu Te Cd Te Cu Te Sn Te Cu Te Cd Te Cu Te Sn Te Cu Te Cd Te Cu Te Sn Te Cu Te Cd Te Cu Te Sn Te Cu Te Cd Te Cu Te Sn Te Cu Te Cd Te Cu Te Sn Te", "substrate_atoms": 144, "positions_from_the_learned_potential_A": [[0.05, 5.23, 6.59], [6.13, 1.75, 6.58], [4.07, 1.74, 7.83], [2.11, 5.23, 7.83], [0.93, 1.75, 7.65], [5.25, 5.23, 7.66], [4.33, 4.06, 7.6], [1.85, 2.92, 7.6], [1.85, 0.57, 7.59], [4.33, 6.4, 7.6], [0.19, 1.74, 8.95], [6.0, 5.23, 8.95], [3.03, 5.23, 10.04], [3.15, 1.74, 10.04], [0.92, 1.74, 11.21], [5.26, 5.23, 11.21], [4.03, 1.74, 11.23], [2.15, 5.23, 11.23], [1.27, 4.05, 11.22], [4.91, 2.93, 11.22], [4.91, 0.56, 11.22], [1.27, 6.41, 11.22], [3.16, 1.74, 12.42], [3.02, 5.23, 12.42], [6.11, 5.23, 13.52], [0.07, 1.74, 13.52], [4.01, 1.74, 14.71], [2.17, 5.23, 14.71], [0.94, 1.74, 14.71], [5.24, 5.23, 14.71], [4.36, 4.05, 14.71], [1.82, 2.92, 14.71], [1.82, 0.56, 14.71], [4.36, 6.41, 14.71], [0.07, 1.74, 15.89], [6.11, 5.23, 15.89], [3.02, 5.23, 16.99], [3.16, 1.74, 16.99], [0.92, 1.74, 18.18], [5.26, 5.23, 18.18], [4.03, 1.74, 18.18], [2.15, 5.23, 18.18], [1.27, 4.05, 18.18], [4.91, 2.92, 18.18], [4.91, 0.56, 18.18], [1.27, 6.41, 18.18], [3.16, 1.74, 19.37], [3.02, 5.23, 19.37], [6.11, 5.23, 20.46], [0.07, 1.74, 20.46], [4.0, 1.74, 21.64], [2.16, 5.22, 21.61], [0.93, 1.74, 21.66], [5.24, 5.24, 21.65], [4.36, 4.05, 21.67], [1.81, 2.92, 21.69], [1.82, 0.56, 21.67], [4.35, 6.42, 21.65], [0.04, 1.72, 22.85], [6.11, 5.26, 22.85], [2.89, 5.28, 23.86], [3.3, 1.7, 23.96], [1.01, 1.74, 25.02], [5.23, 5.23, 25.05], [4.06, 1.76, 25.24], [2.16, 5.24, 25.15], [1.24, 4.08, 25.21], [4.98, 2.93, 25.24], [4.97, 0.59, 25.36], [1.26, 6.43, 25.27], [3.08, 1.83, 26.32], [3.16, 5.2, 26.21], [0.05, 12.2, 6.59], [6.13, 8.72, 6.58], [4.07, 8.72, 7.83], [2.11, 12.2, 7.83], [0.93, 8.72, 7.65], [5.25, 12.2, 7.66], [4.33, 11.03, 7.6], [1.85, 9.89, 7.6], [1.85, 7.55, 7.59], [4.33, 13.37, 7.6], [0.19, 8.72, 8.95], [6.0, 12.2, 8.95], [3.03, 12.2, 10.04], [3.15, 8.71, 10.04], [0.92, 8.71, 11.21], [5.26, 12.2, 11.21], [4.03, 8.71, 11.23], [2.15, 12.2, 11.23], [1.27, 11.02, 11.22], [4.91, 9.9, 11.22], [4.91, 7.53, 11.22], [1.27, 13.38, 11.22], [3.16, 8.71, 12.42], [3.02, 12.2, 12.42], [6.11, 12.2, 13.52], [0.07, 8.71, 13.52], [4.01, 8.71, 14.71], [2.17, 12.2, 14.71], [0.94, 8.71, 14.71], [5.24, 12.2, 14.71], [4.36, 11.02, 14.71], [1.82, 9.89, 14.71], [1.82, 7.53, 14.71], [4.36, 13.38, 14.71], [0.07, 8.71, 15.89], [6.11, 12.2, 15.89], [3.02, 12.2, 16.99], [3.16, 8.71, 16.99], [0.92, 8.71, 18.18], [5.26, 12.2, 18.18], [4.03, 8.71, 18.18], [2.15, 12.2, 18.18], [1.27, 11.02, 18.18], [4.91, 9.89, 18.18], [4.91, 7.53, 18.18], [1.27, 13.38, 18.18], [3.16, 8.71, 19.37], [3.02, 12.2, 19.37], [6.11, 12.2, 20.46], [0.07, 8.71, 20.46], [3.98, 8.72, 21.63], [2.18, 12.21, 21.63], [0.91, 8.72, 21.66], [5.25, 12.19, 21.65], [4.36, 11.01, 21.66], [1.8, 9.9, 21.7], [1.8, 7.54, 21.72], [4.36, 13.38, 21.68], [0.01, 8.73, 22.85], [6.12, 12.18, 22.85], [2.96, 12.13, 23.92], [3.24, 8.78, 24.04], [0.98, 8.72, 24.98], [5.26, 12.24, 25.07], [4.06, 8.75, 25.28], [2.2, 12.17, 25.19], [1.26, 11.01, 25.28], [4.97, 9.91, 25.36], [4.94, 7.57, 25.3], [1.3, 13.35, 25.22], [3.1, 8.75, 26.42], [3.18, 12.16, 26.28], [0.84, 9.35, 48.53], [5.67, 0.94, 49.42], [4.21, 13.19, 47.87], [5.04, 10.44, 47.56], [3.41, 8.41, 47.03], [2.03, 13.57, 46.11], [0.56, 11.25, 45.49], [2.07, 8.98, 44.9], [3.64, 0.1, 44.12], [5.18, 12.13, 43.33], [3.63, 9.85, 42.72], [2.09, 0.6, 42.12], [0.55, 12.63, 41.34], [2.07, 10.7, 40.53], [0.53, 8.44, 39.95], [5.16, 13.15, 39.36], [3.64, 11.23, 38.56], [5.18, 9.31, 37.78], [0.54, 0.06, 37.17], [2.09, 11.72, 36.57], [0.55, 9.81, 35.79], [5.16, 0.92, 34.98], [3.62, 12.6, 34.39], [5.16, 10.33, 33.81], [3.52, 8.51, 32.92], [2.12, 13.44, 32.23], [0.49, 11.2, 31.47], [2.05, 8.88, 30.79], [3.72, 0.04, 30.27], [5.57, 12.52, 29.15], [4.1, 9.16, 28.71], [1.65, 0.21, 28.62], [3.93, 2.38, 48.53], [2.58, 7.92, 49.42], [1.12, 6.22, 47.87], [1.95, 3.47, 47.56], [0.32, 1.44, 47.03], [5.12, 6.6, 46.11], [3.65, 4.28, 45.49], [5.16, 2.01, 44.9], [0.55, 7.07, 44.12], [2.09, 5.16, 43.33], [0.54, 2.88, 42.72], [5.18, 7.57, 42.12], [3.64, 5.66, 41.34], [5.16, 3.73, 40.53], [3.62, 1.47, 39.95], [2.07, 6.18, 39.36], [0.55, 4.26, 38.56], [2.09, 2.34, 37.78], [3.63, 7.03, 37.17], [5.18, 4.75, 36.57], [3.64, 2.84, 35.79], [2.07, 7.89, 34.98], [0.53, 5.62, 34.39], [2.07, 3.36, 33.81], [0.57, 1.42, 33.0], [5.13, 6.55, 32.34], [3.58, 4.29, 31.64], [5.16, 2.06, 31.08], [0.55, 6.83, 30.33], [2.17, 5.1, 29.36], [0.31, 2.79, 28.67], [4.82, 6.38, 28.63]], "relaxed_positions_A": [[0.05, 5.23, 6.59], [6.13, 1.75, 6.58], [4.07, 1.74, 7.83], [2.11, 5.23, 7.83], [0.93, 1.75, 7.65], [5.25, 5.23, 7.66], [4.33, 4.06, 7.6], [1.85, 2.92, 7.6], [1.85, 0.57, 7.59], [4.33, 6.4, 7.6], [0.19, 1.74, 8.95], [6.0, 5.23, 8.95], [3.03, 5.23, 10.04], [3.15, 1.74, 10.04], [0.92, 1.74, 11.21], [5.26, 5.23, 11.21], [4.03, 1.74, 11.23], [2.15, 5.23, 11.23], [1.27, 4.05, 11.22], [4.91, 2.93, 11.22], [4.91, 0.56, 11.22], [1.27, 6.41, 11.22], [3.16, 1.74, 12.42], [3.02, 5.23, 12.42], [6.11, 5.23, 13.52], [0.07, 1.74, 13.52], [4.01, 1.74, 14.71], [2.17, 5.23, 14.71], [0.94, 1.74, 14.71], [5.24, 5.23, 14.71], [4.36, 4.05, 14.71], [1.82, 2.92, 14.71], [1.82, 0.56, 14.71], [4.36, 6.41, 14.71], [0.07, 1.74, 15.89], [6.11, 5.23, 15.89], [3.02, 5.23, 16.99], [3.16, 1.74, 16.99], [0.92, 1.74, 18.18], [5.26, 5.23, 18.18], [4.03, 1.74, 18.18], [2.15, 5.23, 18.18], [1.27, 4.05, 18.18], [4.91, 2.92, 18.18], [4.91, 0.56, 18.18], [1.27, 6.41, 18.18], [3.16, 1.74, 19.37], [3.02, 5.23, 19.37], [6.11, 5.23, 20.46], [0.07, 1.74, 20.46], [4.02, 1.75, 21.67], [2.15, 5.23, 21.63], [0.94, 1.74, 21.66], [5.23, 5.24, 21.65], [4.35, 4.06, 21.66], [1.82, 2.93, 21.67], [1.83, 0.56, 21.66], [4.34, 6.43, 21.63], [0.07, 1.73, 22.85], [6.1, 5.26, 22.85], [2.88, 5.29, 23.86], [3.29, 1.73, 23.94], [1.0, 1.76, 25.09], [5.22, 5.27, 25.09], [4.06, 1.8, 25.22], [2.15, 5.26, 25.15], [1.23, 4.09, 25.2], [4.98, 2.96, 25.2], [4.96, 0.62, 25.34], [1.24, 6.44, 25.25], [3.09, 1.88, 26.3], [3.14, 5.23, 26.21], [0.05, 12.2, 6.59], [6.13, 8.72, 6.58], [4.07, 8.72, 7.83], [2.11, 12.2, 7.83], [0.93, 8.72, 7.65], [5.25, 12.2, 7.66], [4.33, 11.03, 7.6], [1.85, 9.89, 7.6], [1.85, 7.55, 7.59], [4.33, 13.37, 7.6], [0.19, 8.72, 8.95], [6.0, 12.2, 8.95], [3.03, 12.2, 10.04], [3.15, 8.71, 10.04], [0.92, 8.71, 11.21], [5.26, 12.2, 11.21], [4.03, 8.71, 11.23], [2.15, 12.2, 11.23], [1.27, 11.02, 11.22], [4.91, 9.9, 11.22], [4.91, 7.53, 11.22], [1.27, 13.38, 11.22], [3.16, 8.71, 12.42], [3.02, 12.2, 12.42], [6.11, 12.2, 13.52], [0.07, 8.71, 13.52], [4.01, 8.71, 14.71], [2.17, 12.2, 14.71], [0.94, 8.71, 14.71], [5.24, 12.2, 14.71], [4.36, 11.02, 14.71], [1.82, 9.89, 14.71], [1.82, 7.53, 14.71], [4.36, 13.38, 14.71], [0.07, 8.71, 15.89], [6.11, 12.2, 15.89], [3.02, 12.2, 16.99], [3.16, 8.71, 16.99], [0.92, 8.71, 18.18], [5.26, 12.2, 18.18], [4.03, 8.71, 18.18], [2.15, 12.2, 18.18], [1.27, 11.02, 18.18], [4.91, 9.89, 18.18], [4.91, 7.53, 18.18], [1.27, 13.38, 18.18], [3.16, 8.71, 19.37], [3.02, 12.2, 19.37], [6.11, 12.2, 20.46], [0.07, 8.71, 20.46], [4.0, 8.72, 21.66], [2.17, 12.21, 21.66], [0.93, 8.73, 21.66], [5.24, 12.2, 21.65], [4.35, 11.02, 21.65], [1.82, 9.91, 21.66], [1.82, 7.54, 21.68], [4.35, 13.38, 21.66], [0.05, 8.74, 22.85], [6.11, 12.2, 22.85], [2.95, 12.15, 23.91], [3.22, 8.83, 23.96], [0.94, 8.74, 25.06], [5.24, 12.25, 25.12], [4.01, 8.78, 25.21], [2.17, 12.2, 25.18], [1.23, 11.04, 25.26], [4.94, 9.93, 25.3], [4.9, 7.59, 25.21], [1.28, 13.39, 25.18], [3.04, 8.78, 26.32], [3.14, 12.19, 26.27], [0.89, 9.25, 48.53], [5.72, 0.85, 49.42], [4.27, 13.09, 47.87], [5.1, 10.34, 47.56], [3.46, 8.31, 47.03], [2.09, 13.47, 46.11], [0.62, 11.15, 45.49], [2.13, 8.88, 44.9], [3.7, 0.01, 44.12], [5.24, 12.03, 43.33], [3.68, 9.75, 42.72], [2.15, 0.5, 42.12], [0.61, 12.53, 41.34], [2.12, 10.61, 40.53], [0.59, 8.34, 39.95], [5.22, 13.05, 39.36], [3.7, 11.13, 38.56], [5.24, 9.22, 37.78], [0.59, -0.04, 37.17], [2.15, 11.62, 36.57], [0.61, 9.71, 35.79], [5.21, 0.82, 34.98], [3.68, 12.5, 34.39], [5.22, 10.24, 33.81], [3.6, 8.38, 32.93], [2.2, 13.38, 32.21], [0.53, 11.18, 31.51], [2.02, 8.82, 30.9], [3.79, -0.08, 30.22], [5.63, 12.38, 29.11], [4.02, 9.35, 28.91], [1.68, 0.22, 28.61], [3.98, 2.28, 48.53], [2.63, 7.82, 49.42], [1.18, 6.12, 47.87], [2.01, 3.37, 47.56], [0.37, 1.34, 47.03], [5.18, 6.5, 46.11], [3.71, 4.18, 45.49], [5.22, 1.91, 44.9], [0.61, 6.98, 44.12], [2.15, 5.06, 43.33], [0.59, 2.78, 42.72], [5.24, 7.47, 42.12], [3.7, 5.56, 41.34], [5.21, 3.64, 40.53], [3.68, 1.37, 39.95], [2.13, 6.08, 39.36], [0.61, 4.16, 38.56], [2.15, 2.25, 37.78], [3.68, 6.94, 37.17], [5.24, 4.65, 36.57], [3.7, 2.74, 35.79], [2.12, 7.79, 34.98], [0.59, 5.53, 34.39], [2.13, 3.27, 33.81], [0.62, 1.32, 33.01], [5.23, 6.44, 32.31], [3.61, 4.22, 31.64], [5.16, 1.94, 31.12], [0.63, 6.74, 30.3], [2.3, 5.05, 29.33], [0.4, 2.76, 28.85], [4.86, 6.7, 28.61]], "largest_force_eV_per_A": 0.043}, "run_times": ["structure search with the learned potential PET-MAD and D3 (208 atoms): 1,063 s on 16 vCPUs (AMD EPYC).", "r²SCAN+rVV10 potentials and edges of a bulk crystal in our DFT code, 2 runs (8 to 12 atoms): 5 to 8 s each on 16 vCPUs (AMD EPYC).", "HSE06 band edges of a bulk crystal in our DFT code, 2 runs (8 to 12 atoms): 8 to 22 s each on 16 vCPUs (AMD EPYC, Intel Xeon).", "r²SCAN+rVV10 relaxation of a slab in our DFT code, 7 runs (64 to 208 atoms): 239 to 3,994 s each on 16 vCPUs (Intel Xeon).", "r²SCAN+rVV10 single point of a slab in our DFT code, 5 runs (64 to 208 atoms): 101 to 654 s each on 16 vCPUs (Intel Xeon)."]}